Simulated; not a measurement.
{"formula": "La4PdTe3", "space_group": "Cmmm", "property": "plasma frequency and Fermi velocity", "method": {"name": "r²SCAN+rVV10", "program": "The DFT code and BoltzTraP2 26.3.1", "known_error": "In our tests on 28 metals, its plasma frequencies missed the measured ones by 13% in the median and were mostly too high, most of all in the magnets Fe and FeSn, at 1.7 and 2.6 times the measured."}, "notes": ["BoltzTraP2 interpolated the bands from 904 irreducible k-points. The sums over the Fermi surface are at 300 K, without spin–orbit coupling. The plasma frequency is Drude's, unscreened. All electrons are taken to have one mean free path λ, which isn't calculated. Correlations that make electrons heavier are left out."], "values": {"plasma_frequency_eV": 2.36, "rms_fermi_velocity_1e5_m_per_s": 3.34, "resistivity_times_mean_free_path_1e-16_ohm_m2": 31.7, "lowest_plasma_frequency_eV": 1.78, "highest_plasma_frequency_eV": 2.8, "resistivity_times_mean_free_path_along_best_axis_1e-16_ohm_m2": 23.1, "resistivity_times_mean_free_path_along_worst_axis_1e-16_ohm_m2": 50.8}, "structure": {"cell": {"a": 9.171, "b": 12.908, "c": 4.396}, "sites": [["La", "4g", 0.2781, 0, 0], ["La", "4j", 0, 0.2528, 0.5], ["Pd", "2c", 0.5, 0, 0.5], ["Te", "2d", 0, 0, 0.5], ["Te", "4e", 0.25, 0.25, 0]], "relaxed_in": "r²SCAN+rVV10", "starting_structure": "a guess, made by putting other elements into a known structure and scaling its cell"}, "ground_state": {"method": "r²SCAN+rVV10", "program": "dft", "energy_above_hull_meV_per_atom": 50, "magnetic_order": "none"}, "notes_on_the_results": {"notes": ["The plasma frequency is 2.80 eV along a, 2.39 along c and 1.78 along b, with a root mean square of 2.36. On their own k-mesh, these sums have 0.62 states per eV and atom at the Fermi level.", "The resistivity times λ is 23.1 × 10⁻¹⁶ Ω m² along a, 31.6 along c and 50.8 along b, with a harmonic mean of 31.7."]}, "run_times": {"this_property": ["r²SCAN+rVV10 single point with band energies, 7 runs (8 atoms, 180 k-points): from 9 s (bands at 58 k-points) to 38 s (bands at 320 k-points) on 16 vCPUs, summing to 2.6 min.", "BoltzTraP2, band interpolation and Boltzmann transport, 4 runs (8 atoms, 5 bands): from 2 s (58 irreducible k-points) to 6 s (904 irreducible k-points) on 4 vCPUs (AMD EPYC), summing to 13 s.", "Together these used 42 vCPU-minutes."]}}